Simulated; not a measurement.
{"formula": "Na3IrF6", "space_group": "P2_1/c", "property": "Bader charges", "method": {"name": "r²SCAN, with Bader's analysis of the density", "program": "our DFT code", "known_error": "In our tests on over 100 crystals, our DFT code's and VASP's mean charges of an element differed by 0.01 e in the median, and by about 0.3 e at most, in perchlorates, where our DFT code's match a calculation with all the electrons."}, "notes": ["A Bader charge is not an oxidation state: in a salt it's usually smaller, and in an alloy it also counts how the atoms share the space.", "Our own script averages the atoms' charges, and gives any maximum of the density on a bond between two like atoms of a non-metal or metalloid to those atoms.", "The values leave out spin–orbit coupling.", "The remaining notes are on the crystal's structure and ground state.", "In our tests on compounds of Rh, Ir, Pd, Pt or Au with oxygen or a halogen, the gap in r²SCAN was typically 30 to 50% narrower than HSE06's, which may itself be too wide.", "With spin–orbit coupling a gap in r²SCAN is usually too narrow, so it needn't be nearer the real one than the gap without."], "values": {"mean_charges_e": {"Na": 0.91, "Ir": 1.7, "F": -0.74}, "mean_basin_volumes_Å3": {"Na": 8.1, "Ir": 14.0, "F": 14.7}}, "structure": {"cell": {"a": 5.51, "b": 5.787, "c": 9.607, "beta": 124.2}, "sites": [["Na", "2a", 0, 0, 0], ["Na", "4e", 0.2221, 0.0655, 0.7434], ["Ir", "2d", 0.5, 0, 0.5], ["F", "4e", 0.1428, 0.1814, 0.4413], ["F", "4e", 0.249, 0.7126, 0.4235], ["F", "4e", 0.3971, 0.0652, 0.2663]], "relaxed_in": "r²SCAN", "starting_structure": "a guess, made by putting other elements into another crystal's structure, and relaxing or resizing it with learned potentials"}, "ground_state": {"method": "r²SCAN", "program": "our DFT code", "energy_above_hull_meV_per_atom": 4, "magnetic_order": "none"}, "run_times": {"this_property": ["Our DFT code, r²SCAN single point with Bader charges (20 atoms, 150 k-points): 6 s on 16 vCPUs (Intel Xeon)."]}}